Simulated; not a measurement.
{"series": "Zn clusters on bare TiC(100)", "what_changes": "the number of atoms", "about": "These values are gathered from the members' own records, and the series may have further members that aren't given here. A pair of members is compared in the methods that have both. The methods disagree on it if two put it in opposite orders, each by more than any stated margin, and it's otherwise too close to tell if one is within that margin. Signs are counted likewise. A percentage is null where the mean size is within the margin. Agreement between methods doesn't show that they're right.", "quantities": [{"quantity": "heaped less flat, for the whole cluster (positive if flat is lower), in eV", "methods_and_checks": ["Slab DFT in our DFT code, on the lowest flat and heaped clusters that a search with learned potentials and DFT found. Each semilocal method relaxed those, and any hybrid's or VASP's values are single points. A positive binding is a gain. One that breaks or much stretches a bond of the slab counts as reacted, and is used only where no other was found, or where most clusters react. A cluster is heaped if an atom sits on top of others, or stands over 1.2 Å above one and clearly further from the slab, so an upright one counts. Any other is called flat, and can be tilted, puckered or even three-dimensional. Either may be a saddle. This method missed our own marks against measurements. In r²SCAN+rVV10, dimers' binding on metals had a median error of 47% (0.09 eV; always guessing the measured median gives 34%), too strong in 6 of 14, with the right sign in 10 of 11 changes over 0.1 eV. Lone atoms' binding, nearly all on metals, had a median error of 26% (0.53 eV; always guessing the measured median gives 15%), too strong in 21 of 26, with the right sign in 48 of 62 changes over 0.1 eV. Whether the flat cluster of six is the lower gave the observed wetting in 50 of 59 pairs, and wrongly said 'wets' in 9 and 'does not wet' in 0, while guessing that metals alone are wetted gets 50. No nitride, silica or passivated face was among these. The search can miss a form's lowest cluster, and the slab, its mesh or a sheet's cell can be too small. A search of twice the effort from another seed, on 25 random pairs whose surface mostly stays intact, ended over 0.1 eV lower for 8 of 129 structures and as much higher for 1 (by at most 1.2 eV, or 11% of that one's binding against free atoms). It found 6 forms that the first hadn't, and missed 3. With a denser mesh (and a metal one layer thicker) or a wider sheet, the binding per atom of 12 clusters of four against free atoms moved by at most 0.09 eV (2%). Heaped less flat moved by at most 0.11 eV (10% of its mean size), but for one case whose new search missed the lowest heap, by 2.0 eV."], "members": [{"member": "2 atoms", "r²SCAN+rVV10": 0.71, "RPBE": 0.18, "PBEsol": 0.77}, {"member": "3 atoms", "r²SCAN+rVV10": 0.33, "RPBE": 0.09, "PBEsol": 0.33}, {"member": "4 atoms", "r²SCAN+rVV10": 0.53, "RPBE": 0.39, "PBEsol": 0.65}, {"member": "5 atoms", "r²SCAN+rVV10": -0.2, "RPBE": -0.2, "PBEsol": -0.09}, {"member": "6 atoms", "note": "Its own record lists doubts.", "r²SCAN+rVV10": 0.01, "RPBE": 0.02, "PBEsol": 0.04}], "agreement": {"margin": 0.05, "all methods": {"on_each_member's_sign": {"agree": 4, "disagree": 0, "too_close_to_tell": 1}, "on_each_pair's_order": {"agree": 9, "disagree": 1}}, "RPBE against r²SCAN+rVV10": {"on_each_member's_sign": {"agree": 4, "disagree": 0, "too_close_to_tell": 1}, "on_each_pair's_order": {"agree": 9, "disagree": 1}, "mean_difference": -0.18, "mean_absolute_difference_as_percent_of_the_mean_size": 51.7, "mean_absolute_difference_in_changes_between_members_as_percent_of_their_mean_size": 56.4}, "PBEsol against r²SCAN+rVV10": {"on_each_member's_sign": {"agree": 4, "disagree": 0, "too_close_to_tell": 1}, "on_each_pair's_order": {"agree": 10, "disagree": 0}, "mean_difference": 0.064, "mean_absolute_difference_as_percent_of_the_mean_size": 18.0, "mean_absolute_difference_in_changes_between_members_as_percent_of_their_mean_size": 13.7}}}, {"quantity": "binding of the last atom, against a lone adatom, in eV", "methods_and_checks": ["Slab DFT in our DFT code, on the lowest flat and heaped clusters that a search with learned potentials and DFT found. Each semilocal method relaxed those, and any hybrid's or VASP's values are single points. A positive binding is a gain. One that breaks or much stretches a bond of the slab counts as reacted, and is used only where no other was found, or where most clusters react. A cluster is heaped if an atom sits on top of others, or stands over 1.2 Å above one and clearly further from the slab, so an upright one counts. Any other is called flat, and can be tilted, puckered or even three-dimensional. Either may be a saddle. This method missed our own marks against measurements. In r²SCAN+rVV10, dimers' binding on metals had a median error of 47% (0.09 eV; always guessing the measured median gives 34%), too strong in 6 of 14, with the right sign in 10 of 11 changes over 0.1 eV. Lone atoms' binding, nearly all on metals, had a median error of 26% (0.53 eV; always guessing the measured median gives 15%), too strong in 21 of 26, with the right sign in 48 of 62 changes over 0.1 eV. Whether the flat cluster of six is the lower gave the observed wetting in 50 of 59 pairs, and wrongly said 'wets' in 9 and 'does not wet' in 0, while guessing that metals alone are wetted gets 50. No nitride, silica or passivated face was among these. The search can miss a form's lowest cluster, and the slab, its mesh or a sheet's cell can be too small. A search of twice the effort from another seed, on 25 random pairs whose surface mostly stays intact, ended over 0.1 eV lower for 8 of 129 structures and as much higher for 1 (by at most 1.2 eV, or 11% of that one's binding against free atoms). It found 6 forms that the first hadn't, and missed 3. With a denser mesh (and a metal one layer thicker) or a wider sheet, the binding per atom of 12 clusters of four against free atoms moved by at most 0.09 eV (2%). Heaped less flat moved by at most 0.11 eV (10% of its mean size), but for one case whose new search missed the lowest heap, by 2.0 eV."], "members": [{"member": "2 atoms", "r²SCAN+rVV10": 1.07, "RPBE": 0.15, "PBEsol": 0.99}, {"member": "3 atoms", "r²SCAN+rVV10": 1.16, "RPBE": 0.69, "PBEsol": 1.08}, {"member": "4 atoms", "r²SCAN+rVV10": 1.12, "RPBE": 0.65, "PBEsol": 1.25}, {"member": "5 atoms", "r²SCAN+rVV10": 1.09, "RPBE": 0.35, "PBEsol": 0.95}, {"member": "6 atoms", "note": "Its own record lists doubts.", "r²SCAN+rVV10": 0.93, "RPBE": 0.47, "PBEsol": 0.97}], "agreement": {"margin": 0.05, "all methods": {"on_each_member's_sign": {"agree": 5, "disagree": 0}, "on_each_pair's_order": {"agree": 4, "disagree": 2, "too_close_to_tell": 4}}, "RPBE against r²SCAN+rVV10": {"on_each_member's_sign": {"agree": 5, "disagree": 0}, "on_each_pair's_order": {"agree": 4, "disagree": 2, "too_close_to_tell": 4}, "mean_difference": -0.612, "mean_absolute_difference_as_percent_of_the_mean_size": 57.0, "mean_absolute_difference_in_changes_between_members_as_percent_of_their_mean_size": 233.3}, "PBEsol against r²SCAN+rVV10": {"on_each_member's_sign": {"agree": 5, "disagree": 0}, "on_each_pair's_order": {"agree": 4, "disagree": 0, "too_close_to_tell": 6}, "mean_difference": -0.026, "mean_absolute_difference_as_percent_of_the_mean_size": 8.8, "mean_absolute_difference_in_changes_between_members_as_percent_of_their_mean_size": 129.4}}}, {"quantity": "energy per atom over the bulk metal, in eV", "methods_and_checks": ["Slab DFT in our DFT code, on the lowest flat and heaped clusters that a search with learned potentials and DFT found. Each semilocal method relaxed those, and any hybrid's or VASP's values are single points. A positive binding is a gain. One that breaks or much stretches a bond of the slab counts as reacted, and is used only where no other was found, or where most clusters react. A cluster is heaped if an atom sits on top of others, or stands over 1.2 Å above one and clearly further from the slab, so an upright one counts. Any other is called flat, and can be tilted, puckered or even three-dimensional. Either may be a saddle. This method missed our own marks against measurements. In r²SCAN+rVV10, dimers' binding on metals had a median error of 47% (0.09 eV; always guessing the measured median gives 34%), too strong in 6 of 14, with the right sign in 10 of 11 changes over 0.1 eV. Lone atoms' binding, nearly all on metals, had a median error of 26% (0.53 eV; always guessing the measured median gives 15%), too strong in 21 of 26, with the right sign in 48 of 62 changes over 0.1 eV. Whether the flat cluster of six is the lower gave the observed wetting in 50 of 59 pairs, and wrongly said 'wets' in 9 and 'does not wet' in 0, while guessing that metals alone are wetted gets 50. No nitride, silica or passivated face was among these. The search can miss a form's lowest cluster, and the slab, its mesh or a sheet's cell can be too small. A search of twice the effort from another seed, on 25 random pairs whose surface mostly stays intact, ended over 0.1 eV lower for 8 of 129 structures and as much higher for 1 (by at most 1.2 eV, or 11% of that one's binding against free atoms). It found 6 forms that the first hadn't, and missed 3. With a denser mesh (and a metal one layer thicker) or a wider sheet, the binding per atom of 12 clusters of four against free atoms moved by at most 0.09 eV (2%). Heaped less flat moved by at most 0.11 eV (10% of its mean size), but for one case whose new search missed the lowest heap, by 2.0 eV."], "members": [{"member": "2 atoms", "r²SCAN+rVV10": 0.73, "RPBE": 0.62, "PBEsol": 0.7}, {"member": "3 atoms", "r²SCAN+rVV10": 0.52, "RPBE": 0.42, "PBEsol": 0.51}, {"member": "4 atoms", "r²SCAN+rVV10": 0.43, "RPBE": 0.33, "PBEsol": 0.37}, {"member": "5 atoms", "r²SCAN+rVV10": 0.38, "RPBE": 0.33, "PBEsol": 0.35}, {"member": "6 atoms", "note": "Its own record lists doubts.", "r²SCAN+rVV10": 0.37, "RPBE": 0.31, "PBEsol": 0.33}], "agreement": {"margin": 0.04, "all methods": {"on_each_member's_sign": {"agree": 5, "disagree": 0}, "on_each_pair's_order": {"agree": 7, "disagree": 0, "too_close_to_tell": 3}}, "RPBE against r²SCAN+rVV10": {"on_each_member's_sign": {"agree": 5, "disagree": 0}, "on_each_pair's_order": {"agree": 7, "disagree": 0, "too_close_to_tell": 3}, "mean_difference": -0.084, "mean_absolute_difference_as_percent_of_the_mean_size": 17.3, "mean_absolute_difference_in_changes_between_members_as_percent_of_their_mean_size": 18.6}, "PBEsol against r²SCAN+rVV10": {"on_each_member's_sign": {"agree": 5, "disagree": 0}, "on_each_pair's_order": {"agree": 7, "disagree": 0, "too_close_to_tell": 3}, "mean_difference": -0.034, "mean_absolute_difference_as_percent_of_the_mean_size": 7.0, "mean_absolute_difference_in_changes_between_members_as_percent_of_their_mean_size": 12.8}}}]}